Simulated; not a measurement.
{"material": "Pnma Pd₃B(001) on F-43m GaP(110)", "family": "metals on semiconductors and insulators", "design": {"substrate": "GaP", "film": "Pd3B", "fit": 1}, "method": "One abrupt interface between two stoichiometric slabs in vacuum, at 0 K, with the film strained to the substrate. Indices are on the axes of each space group's standard setting. Each crystal was relaxed beforehand in r²SCAN+rVV10 in VASP. The learned potential PET-MAD ranked its faces and endings, and with D3 chose the arrangement, and but for magnetic metals and some other magnets set the film's thinning and inner displacements and each slab's far face, which DFT holds as they are. r²SCAN+rVV10 in our DFT code (PAW, 480 eV, dipole correction) relaxed up to 6 Å on each side of the interface, and the same atoms of each slab alone, for up to three pairs of endings. The values are those of the pair with the highest work of separation less the cost of its two cuts, which is the potential's less what the bare slabs gain in DFT. Band edges are those of the unstrained bulk crystals in HSE06, plus any spin–orbit shift from r²SCAN in VASP, lined up by the atoms' potentials in each slab's middle, and followed to the interface along any field there.", "check_against_measurements": {"summary": "The barriers were compared with published measurements on 249 pairs, whatever face was measured and with a pair's two barriers related by its measured gap, and were 0.45 eV off for electrons and 0.53 for holes (root mean square), with the largest misses on wide gaps. Their differences between two substrates under one metal beat predicting none, though for electrons only narrowly without the gaps of over 5 eV, but those between two metals on one substrate didn't: they were 0.44 eV off against 0.38, though 70% of those measured at 0.2 eV or more had the right sign. The works were compared with those of 62 pairs, mostly from liquid drops on ceramics or glass and then raised by 28% (the median by which the solid metals' calculated surface energies exceed their liquids' measured surface tensions), and were 0.76 J/m² too high on average, most of all on nitrides, SiC and diamond, and their differences were worse than predicting none (1.04 against 0.54 J/m²). The dipole is unchecked. Where two metals' barriers were calculated to differ by 0.65 eV or more, the measured difference was typically a third of that, so a ranking of metals is the calculation's, and may not hold in real contacts. The 25 electron barriers that were calculated at 0.6 eV or less, with 1.5 eV or more for holes, were 0.5 eV too low on average. About a fifth of the library was added after this comparison: most of its magnets, ordered alloys and semimetals, every crystal of over 24 atoms, and those with Pr, Nd or a noble gas. Eleven electron barriers with those metals, seven of them Cr's, were then 0.77 eV off, or 0.43 without Cr on BN, which was 2.2 eV too low. Three more were stopped unfinished.", "properties": {"electron barrier": {"bar": "missed, with an error in a change of substrate of 0.63 eV, against a bar of 0.40 and 1.31 for predicting no change", "least_change_taken_as_resolved": "0.65 eV"}, "hole barrier": {"bar": "missed, with an error in a change of substrate of 0.80 eV, against a bar of 0.40 and 1.71 for predicting no change", "least_change_taken_as_resolved": "0.8 eV"}}, "failed": {"a barrier's change between two metals on one substrate": "an error of 0.44 eV, against a bar of 0.40 and 0.38 for predicting no change", "work of separation": "an error in a change of 1.04 J/m², against a bar of 0.45 and 0.54 for predicting no change"}}, "known_limit": "Against measurements of liquid metals on crystals with a gap, this method's works of separation did worse than predicting no change. They are those of ideal, clean faces, and can be many times the measured ones, above all on diamond, SiC and nitrides. Our DFT code often warns that a k-mesh, which is shifted off Γ, lacks the crystal's symmetry. For 107 bulk crystals with that warning, the HSE06 gaps were within 0.1 eV of VASP's. Its effect on the slabs is untested.", "warnings": ["Nothing tests how far the two crystals would react in time, or whether this interface could be grown. Other faces, endings or oxygen contents can give very different values."], "substrate": {"formula": "GaP", "space_group": "F-43m", "lattice_lengths_A": [5.434, 5.434, 5.434], "face": "(110)", "cells_in_the_ending": 1, "outer_planes_before_relaxing": "GaP, GaP at 1.9 Å", "on_the_relaxed_bare_face": "each element's outermost atom lies at a depth of 0.0 Å for P and 0.6 Å for Ga", "hse06_gap_eV": 2.21, "r2scan_rvv10_gap_without_spin_orbit_coupling_eV": 1.79, "spin_orbit_coupling_included": true, "bare_ionisation_energy_eV": 5.75, "bare_electron_affinity_eV": 3.53}, "film": {"formula": "Pd3B", "space_group": "Pnma", "lattice_lengths_A": [5.474, 7.608, 4.852], "face": "(001)", "cells_in_the_ending": 1, "outer_planes_before_relaxing": "B, Pd₃ at 0.5 Å, Pd₃ at 1.3 Å, B at 1.8 Å", "on_the_relaxed_bare_face": "each element's outermost atom lies at a depth of 0.0 Å for Pd and 0.0 Å for B", "note": "The lattice lengths are the unstrained crystal's, and the bare levels the strained film's.", "bare_work_function_eV": 4.99}, "fit": "1 cell of Pd₃B(001) on 2 of GaP(110), with [100] along [001], in 41.8 Å² and 80 atoms; the film is strained by +1.0% and −0.7% in the plane and +0.1% along its normal", "values": {"electron_barrier_eV": 1.44, "hole_barrier_eV": 0.77, "work_of_separation_J_per_m2": 1.98, "shortest_distance_across_A": 2.29, "interface_dipole_eV": 0.02}, "standard_errors": {}, "definitions": {"electron_barrier_eV": "The substrate's conduction edge less the Fermi level.", "hole_barrier_eV": "The Fermi level less the substrate's valence edge.", "work_of_separation_J_per_m2": "The energy to part the interface into two relaxed slabs, with the film still strained.", "shortest_distance_across_A": "The shortest distance between an atom of the substrate and one of the film.", "interface_dipole_eV": "How far joining raises the film's levels against the substrate's, from where a common vacuum level puts them."}, "search": ["the learned potential PET-MAD, with D3's dispersion, relaxed 32 placings, and has a work of separation of 2.04 J/m² for this one", "GaP ends, before relaxing and in one cell of its face, in GaP, GaP at 1.9 Å", "Pd₃B ends, before relaxing and in one cell of its face, in B, Pd₃ at 0.5 Å, Pd₃ at 1.3 Å, B at 1.8 Å"], "other_endings": [], "bonding": "shortest distance across 2.29 Å (B–Ga, the film's atom first); contacts within 1.17 times their covalent radii and 0.7 Å of both atoms' shortest: B–Ga 2.4 per nm² at 2.29 Å, Pd–P 14.4 per nm² at 2.47–2.62 Å, Pd–Ga 9.6 per nm² at 2.51–2.92 Å", "structure": {"cell_A": [[0.0, 5.434, 0.0], [-7.685, 0.0, 0.0], [0.0, 0.0, 43.2]], "symbols": "Ga P Ga P Ga P Ga P Ga P Ga P Ga P Ga P Ga P Ga P Ga P Ga P Ga P Ga P Ga P Ga P Ga P Ga P Ga P Ga P B Pd Pd Pd Pd Pd Pd B B Pd Pd Pd Pd Pd Pd B B Pd Pd Pd Pd Pd Pd B B Pd Pd Pd Pd Pd Pd B B Pd Pd Pd Pd Pd Pd B", "substrate_atoms": 40, "positions_from_the_learned_potential_A": [[-1.93, 2.34, 7.43], [-3.85, 1.2, 6.82], [-3.84, 0.0, 8.87], [-1.92, 4.08, 8.96], [-1.92, 2.7, 10.89], [-3.84, 1.34, 10.85], [-3.84, 0.0, 12.79], [-1.92, 4.08, 12.79], [-1.92, 2.72, 14.71], [-3.84, 1.36, 14.71], [-3.84, 0.0, 16.63], [-1.92, 4.08, 16.63], [-1.92, 2.72, 18.55], [-3.84, 1.36, 18.55], [-3.84, 5.43, 20.46], [-1.92, 4.08, 20.47], [-1.92, 2.71, 22.38], [-3.84, 1.36, 22.36], [-3.85, 5.4, 24.24], [-1.89, 4.04, 24.32], [-5.77, 2.34, 7.43], [-0.01, 1.2, 6.82], [-0.0, 0.0, 8.87], [-5.77, 4.08, 8.96], [-5.76, 2.7, 10.89], [-0.0, 1.34, 10.85], [0.0, 0.0, 12.79], [-5.76, 4.08, 12.79], [-5.76, 2.72, 14.71], [0.0, 1.36, 14.71], [0.0, 0.0, 16.63], [-5.76, 4.08, 16.63], [-5.76, 2.72, 18.55], [0.0, 1.36, 18.55], [-0.0, 5.42, 20.46], [-5.76, 4.08, 20.47], [-5.76, 2.71, 22.38], [-0.0, 1.38, 22.37], [-0.0, 0.18, 24.36], [-5.8, 4.04, 24.32], [-3.85, 3.53, 36.3], [-0.01, 0.99, 36.37], [-2.44, 4.97, 36.38], [-5.27, 4.97, 36.37], [-2.44, 2.21, 35.74], [-5.26, 2.21, 35.74], [-0.01, 3.72, 35.58], [-3.85, 0.68, 35.18], [-0.01, 1.88, 34.55], [-3.85, 4.18, 34.06], [-1.37, 0.27, 33.96], [-6.33, 0.27, 33.95], [-1.38, 2.97, 33.25], [-6.32, 2.98, 33.25], [-3.85, 1.45, 33.19], [-0.01, 4.53, 32.73], [-3.85, 3.35, 32.08], [-0.01, 1.0, 31.65], [-2.48, 4.93, 31.57], [-5.22, 4.91, 31.55], [-2.48, 2.21, 30.84], [-5.23, 2.2, 30.84], [-0.01, 3.73, 30.75], [-3.85, 0.63, 30.38], [-7.68, 1.83, 29.67], [-3.85, 4.2, 29.21], [-1.38, 0.27, 29.14], [-6.32, 0.27, 29.14], [-1.37, 2.97, 28.42], [-6.33, 2.98, 28.42], [-3.85, 1.51, 28.33], [-0.01, 4.58, 27.91], [-3.87, 3.35, 27.26], [-0.01, 0.95, 26.72], [-2.45, 4.89, 26.69], [-5.26, 4.9, 26.67], [-2.43, 2.26, 25.9], [-5.28, 2.27, 25.9], [-0.01, 3.63, 25.98], [-3.85, 0.89, 26.34]], "relaxed_positions_A": [[-1.93, 2.34, 7.43], [-3.85, 1.2, 6.82], [-3.84, 0.0, 8.87], [-1.92, 4.08, 8.96], [-1.92, 2.7, 10.89], [-3.84, 1.34, 10.85], [-3.84, 0.0, 12.79], [-1.92, 4.08, 12.79], [-1.92, 2.72, 14.71], [-3.84, 1.36, 14.71], [-3.84, 0.0, 16.63], [-1.92, 4.08, 16.63], [-1.92, 2.72, 18.55], [-3.84, 1.36, 18.55], [-3.84, 5.44, 20.47], [-1.93, 4.08, 20.47], [-1.92, 2.71, 22.39], [-3.84, 1.37, 22.38], [-3.84, 5.36, 24.22], [-1.89, 4.05, 24.32], [-5.77, 2.34, 7.43], [-0.01, 1.2, 6.82], [-0.0, 0.0, 8.87], [-5.77, 4.08, 8.96], [-5.76, 2.7, 10.89], [-0.0, 1.34, 10.85], [0.0, 0.0, 12.79], [-5.76, 4.08, 12.79], [-5.76, 2.72, 14.71], [0.0, 1.36, 14.71], [0.0, 0.0, 16.63], [-5.76, 4.08, 16.63], [-5.76, 2.72, 18.55], [0.0, 1.36, 18.55], [-0.0, 5.42, 20.48], [-5.76, 4.08, 20.47], [-5.77, 2.71, 22.38], [-0.0, 1.37, 22.39], [-0.0, 0.17, 24.4], [-5.81, 4.05, 24.31], [-3.85, 3.54, 36.33], [-0.01, 1.0, 36.4], [-2.44, 4.98, 36.4], [-5.27, 4.98, 36.4], [-2.44, 2.22, 35.77], [-5.26, 2.21, 35.77], [-0.01, 3.73, 35.61], [-3.85, 0.69, 35.21], [-0.01, 1.88, 34.58], [-3.85, 4.19, 34.09], [-1.37, 0.28, 33.99], [-6.33, 0.28, 33.98], [-1.38, 2.98, 33.28], [-6.32, 2.99, 33.28], [-3.85, 1.45, 33.22], [-0.01, 4.54, 32.76], [-3.85, 3.36, 32.1], [-0.01, 1.01, 31.67], [-2.48, 4.94, 31.59], [-5.22, 4.92, 31.58], [-2.49, 2.22, 30.87], [-5.21, 2.21, 30.87], [-0.01, 3.74, 30.78], [-3.85, 0.62, 30.36], [-7.69, 1.85, 29.7], [-3.85, 4.19, 29.23], [-1.38, 0.27, 29.18], [-6.32, 0.27, 29.17], [-1.37, 2.97, 28.47], [-6.33, 2.98, 28.47], [-3.85, 1.49, 28.33], [-0.01, 4.59, 27.92], [-3.85, 3.38, 27.27], [-0.01, 0.97, 26.78], [-2.42, 4.92, 26.73], [-5.29, 4.92, 26.72], [-2.44, 2.29, 25.96], [-5.27, 2.29, 25.96], [-0.01, 3.62, 26.03], [-3.85, 0.87, 26.31]], "largest_force_eV_per_A": 0.012}, "run_times": ["structure search with the learned potential PET-MAD and D3 (80 atoms): 158 s on 16 vCPUs (AMD EPYC).", "r²SCAN+rVV10 potentials and edges of a bulk crystal in our DFT code (2 atoms): 3 s on 16 vCPUs (AMD EPYC).", "HSE06 band edges of a bulk crystal in our DFT code (2 atoms): 8 s on 16 vCPUs (Intel Xeon).", "r²SCAN+rVV10 relaxation of a slab in our DFT code, 3 runs (40 to 80 atoms): 21 to 207 s each on 16 vCPUs (Intel Xeon).", "r²SCAN+rVV10 single point of a slab in our DFT code, 3 runs (40 to 80 atoms): 34 to 195 s each on 16 vCPUs (Intel Xeon)."]}